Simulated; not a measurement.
{"material": "amorphous Si₅₁Ta₂₈Sc₂₁ oxide", "family": "silicate, aluminate and oxynitride glasses", "design": {"Al": 0, "Mg": 0, "Sr": 0, "La": 0, "Y": 0, "Sc": 21, "Ta": 28, "Ti": 0, "nitrogen": 0}, "nominal_atomic_percent": {"Si": 16.8, "Ta": 9.23, "Sc": 6.92, "O": 67.05}, "method": "One small cell of this glass, which a learned potential quenched from the melt. r²SCAN in the DFT code relaxed the atoms without spin, in a cell whose volume the potential had set, and HSE06 was run on the result. A gap lies between a cell's highest filled and lowest empty levels at Γ, so tail and defect states count. The formation energy is from the elements' crystals and O₂ and N₂ molecules, with no correction. The quench is many orders of magnitude faster than any real melt's, and the glass has no hydrogen or pores, so a deposited film may be denser or lighter. This composition may crystallise or unmix when it is really melted.", "check_against_measurements": "None of these values has been checked against measurements.", "atoms_in_the_cell": {"O": 55, "Sc": 6, "Si": 13, "Ta": 8}, "shows_crystalline_order": false, "formation_energy_ev_per_atom": -3.056, "r2scan_gap_ev": 3.463, "hse06_gap_ev": 4.569, "relaxation": {"converged": true, "steps": 8, "energy_change_ev": -0.214, "largest_force_left_ev_per_angstrom": 0.047}, "structure_from_the_learned_potential": {"cubic_cell_side_angstrom": 10.615, "positions_angstrom": {"O": [[4.133, 8.532, 7.644], [8.209, 1.795, 9.284], [6.523, 10.263, 9.525], [8.992, 6.323, 4.909], [5.955, 7.417, 5.945], [2.311, 6.103, 7.019], [2.036, 3.398, 7.821], [9.625, 7.726, 9.849], [1.149, 8.684, 1.263], [7.691, 6.129, 7.976], [2.356, 0.498, 1.25], [3.902, 2.264, 2.385], [6.916, 1.644, 6.886], [3.549, 3.884, 0.28], [8.343, 1.604, 4.166], [8.615, 2.461, 1.462], [4.926, 0.068, 1.978], [10.408, 0.408, 1.024], [5.024, 5.925, 8.179], [6.53, 6.343, 10.378], [3.092, 0.859, 7.959], [5.255, 9.602, 4.731], [1.666, 5.488, 1.525], [8.344, 10.168, 2.352], [7.151, 9.661, 6.693], [4.327, 5.329, 5.359], [6.015, 2.872, 0.771], [1.348, 1.479, 6.1], [8.747, 4.703, 10.542], [3.76, 2.601, 6.02], [4.821, 4.606, 2.424], [3.715, 6.563, 0.631], [6.85, 8.221, 1.567], [9.291, 10.157, 8.187], [9.17, 7.555, 2.498], [0.257, 1.255, 3.636], [3.82, 9.401, 10.199], [1.551, 8.704, 7.614], [8.445, 4.07, 6.109], [2.797, 0.907, 3.988], [5.978, 3.224, 4.49], [3.262, 7.992, 5.3], [7.569, 5.707, 2.498], [10.153, 5.08, 2.951], [1.875, 5.397, 9.524], [3.095, 9.377, 3.024], [1.404, 6.784, 3.723], [6.584, 4.016, 9.078], [4.566, 7.452, 3.071], [0.009, 5.066, 7.586], [10.018, 7.588, 6.986], [1.978, 4.136, 3.841], [7.58, 8.598, 4.267], [0.951, 9.713, 4.985], [1.159, 9.92, 9.661]], "Sc": [[5.607, 6.309, 1.79], [1.221, 7.903, 5.603], [8.462, 6.586, 0.478], [3.926, 3.616, 4.349], [2.498, 7.593, 2.077], [5.561, 9.617, 0.549]], "Si": [[6.517, 8.845, 5.473], [4.613, 3.344, 1.425], [1.618, 4.955, 7.965], [2.595, 2.113, 6.965], [3.448, 0.579, 2.482], [7.94, 8.672, 2.714], [6.418, 5.603, 8.914], [1.348, 0.641, 4.69], [4.111, 8.661, 4.072], [1.139, 10.186, 0.707], [8.923, 6.077, 3.308], [1.161, 5.263, 3.11], [2.747, 5.297, 0.271]], "Ta": [[9.08, 5.788, 6.764], [4.267, 6.664, 6.578], [9.373, 1.131, 2.494], [7.52, 0.308, 8.146], [10.428, 8.744, 8.541], [3.022, 9.669, 8.553], [7.405, 2.651, 5.378], [7.694, 3.161, 10.456]]}}, "structure_relaxed_by_dft": {"cubic_cell_side_angstrom": 10.615, "positions_angstrom": {"O": [[4.132, 8.582, 7.644], [8.204, 1.764, 9.323], [6.39, 10.316, 9.442], [8.991, 6.319, 4.906], [5.949, 7.407, 5.952], [2.334, 6.093, 7.034], [2.026, 3.402, 7.813], [9.679, 7.677, 9.843], [1.14, 8.663, 1.273], [7.737, 6.143, 7.992], [2.303, 0.499, 1.25], [3.883, 2.266, 2.352], [6.904, 1.664, 6.937], [3.586, 3.892, 0.248], [8.362, 1.64, 4.213], [8.655, 2.482, 1.495], [4.906, 0.074, 1.922], [10.364, 0.35, 1.07], [5.063, 5.92, 8.171], [6.585, 6.321, 10.376], [3.065, 0.864, 7.962], [5.251, 9.596, 4.716], [1.715, 5.496, 1.541], [8.255, 10.207, 2.387], [7.117, 9.67, 6.7], [4.341, 5.305, 5.377], [6.025, 2.856, 0.757], [1.349, 1.481, 6.08], [8.793, 4.677, 10.54], [3.763, 2.602, 6.028], [4.841, 4.586, 2.414], [3.755, 6.552, 0.635], [6.811, 8.238, 1.57], [9.261, 10.14, 8.219], [9.155, 7.6, 2.51], [0.267, 1.286, 3.614], [3.752, 9.361, 10.237], [1.543, 8.715, 7.613], [8.41, 4.11, 6.138], [2.803, 0.927, 3.969], [5.988, 3.202, 4.518], [3.283, 7.972, 5.293], [7.612, 5.706, 2.453], [10.166, 5.115, 2.936], [1.9, 5.409, 9.525], [3.111, 9.375, 3.008], [1.402, 6.809, 3.714], [6.657, 4.011, 9.073], [4.579, 7.427, 3.089], [0.01, 5.063, 7.603], [10.024, 7.599, 6.972], [1.984, 4.161, 3.867], [7.557, 8.586, 4.272], [0.972, 9.728, 4.952], [1.11, 9.901, 9.67]], "Sc": [[5.614, 6.306, 1.823], [1.255, 7.948, 5.589], [8.493, 6.515, 0.465], [3.9, 3.577, 4.337], [2.505, 7.599, 2.053], [5.5, 9.603, 0.503]], "Si": [[6.494, 8.844, 5.476], [4.616, 3.338, 1.404], [1.629, 4.958, 7.974], [2.589, 2.111, 6.958], [3.427, 0.587, 2.451], [7.898, 8.685, 2.708], [6.448, 5.592, 8.908], [1.356, 0.666, 4.667], [4.116, 8.655, 4.055], [1.108, 10.162, 0.716], [8.938, 6.113, 3.298], [1.181, 5.286, 3.116], [2.774, 5.294, 0.273]], "Ta": [[9.105, 5.786, 6.766], [4.27, 6.637, 6.568], [9.356, 1.121, 2.516], [7.504, 0.309, 8.147], [10.415, 8.737, 8.546], [3.013, 9.669, 8.552], [7.406, 2.656, 5.415], [7.707, 3.139, 10.477]]}}, "run_times": ["a learned potential's quench at 7 K/ps in LAMMPS, 4 melts to a run, 4 runs (397 to 398 atoms): 2,697 to 3,364 s each on 4 vCPUs (AMD EPYC, Intel Xeon).", "a learned potential's quench of 6 small cells in LAMMPS (79 atoms): 188 s on 4 vCPUs (AMD EPYC).", "r²SCAN relaxation, 6 runs (79 to 82 atoms): 34 to 76 s each on 16 vCPUs (AMD EPYC, Intel Xeon).", "r²SCAN single point, 6 runs (79 to 82 atoms): 5 to 16 s each on 16 vCPUs (AMD EPYC, Intel Xeon).", "HSE06 single point, 6 runs (79 to 82 atoms): 19 to 26 s each on 16 vCPUs (AMD EPYC, Intel Xeon)."]}